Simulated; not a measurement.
{"formula": "Sc3Ag2Al", "space_group": "Cmmm", "property": "orbital make-up of the electronic states", "method": {"name": "r²SCAN, with Löwdin's projections of the states", "program": "our DFT code", "known_error": "In our tests on 61 crystals, our DFT code and VASP agreed within 0.05 eV on a centre and 1 point on a share nine times in ten, but another choice of orbitals often changes a share by 10 to 60% of itself, and typically moves a centre by 0.1 eV, or by 0.3 for an early metal's d and 0.7 for a metal's p."}, "notes": ["Our DFT code projects the states on free atoms' orbitals, made orthogonal by Löwdin's method, and our own script averages over energy, so counts and shares are approximate.", "A shell's centre is the mean energy of the middle 80% of its filled states, over all its element's atoms, and its marks are the means around their 10% and 90% points. Its count includes its share of the bonds, so a formally empty shell has one too.", "Energies are from the Fermi level, and states are counted down to −12 eV, or −17 for Sc 3d and Al 3p. A shell may have gaps between its marks, so its centre is a mean and needn't be a level. Weight in a distant band can pull a mark far out, and the centre too.", "Densities of states are of both spins, and are converged to about 5%, except beside narrow peaks and in dips. Those at the Fermi level are averaged over about 0.1 eV, so beside a steep edge they take in its tail.", "The rest of the states lies in shells that aren't named, such as most elements' outer s, or in no orbital, as between the atoms. Most metals' empty p shells aren't projected on, so their neighbours' counts and shares take in part of that weight.", "The d shell of Sc is wide enough to take in part of the neighbours' states, so its weight in the filled states and at the Fermi level can be too high."], "caution": "The crystal's structure or ground state is in some doubt; see the notes after the results.", "values": {"filled_shells": {"Sc 3d": {"electrons_per_atom": 1.9, "centre_eV": -1.74, "lower_mark_eV": -5.2, "upper_mark_eV": -0.2}, "Ag 4d": {"electrons_per_atom": 9.7, "centre_eV": -5.38, "lower_mark_eV": -5.8, "upper_mark_eV": -4.8}, "Al 3p": {"electrons_per_atom": 2.7, "centre_eV": -2.3, "lower_mark_eV": -5.3, "upper_mark_eV": -0.7}}, "states_at_the_fermi_level_per_eV_per_atom": 0.72, "mean_states_per_eV_per_atom_in_ranges_from_the_fermi_level": {"−1.5 to 0 eV": 0.62, "−0.3 to 0 eV": 0.66, "0 to 0.3 eV": 0.65, "0 to 1.5 eV": 1.05}, "shares_at_the_fermi_level_percent": {"Sc 3d": 73, "Al 3p": 6, "Ag 4d": 4, "the rest": 17}, "states_at_the_fermi_level_per_eV_per_atom_of_its_element": {"Sc 3d": 1.04, "Ag 4d": 0.081, "Al 3p": 0.28}}, "structure": {"cell": {"a": 4.832, "b": 14.514, "c": 3.391}, "sites": [["Sc", "2a", 0, 0, 0], ["Sc", "4i", 0, 0.3318, 0], ["Ag", "4j", 0, 0.1596, 0.5], ["Al", "2c", 0.5, 0, 0.5]], "relaxed_in": "r²SCAN", "starting_structure": "a guess, made by putting other elements into another crystal's structure, and relaxing or resizing it with learned potentials"}, "ground_state": {"method": "r²SCAN", "program": "our DFT code", "energy_above_hull_meV_per_atom": 0, "magnetic_order": "none"}, "notes_on_the_results": {"notes": ["Within 1.5 eV of the Fermi level the density of states, per eV and atom and averaged over about 0.1 eV, is highest (1.58) at the upper end of that range. Within 1.5 eV of the Fermi level it is lowest (0.51) at −0.65 eV.", "The remaining notes are on the crystal's structure and ground state.", "Learned potentials relaxed some other structures of this formula and put them higher, and DFT didn't calculate them, so one may still be lower."]}, "run_times": {"this_property": ["Our DFT code, r²SCAN single point with density of states (6 atoms, 704 k-points, 3,724-point k-mesh for the density of states): 17 s on 16 vCPUs (AMD EPYC)."]}}